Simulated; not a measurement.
{"series": "Adsorption of the hydrides of C, N, O and F on Si(100)-(2×1), with one F on each dimer atom", "what_changes": "the element", "about": "These values are gathered from the members' own records, and the series may have further members that aren't given here. A pair of members is compared in the methods that have both. The methods disagree on it if two put it in opposite orders, each by more than any stated margin, and it's otherwise too close to tell if one is within that margin. Signs are counted likewise. A percentage is null where the mean size is within the margin. Agreement between methods doesn't show that they're right.", "quantities": [{"quantity": "adsorption energy, in eV", "methods_and_checks": ["Plane-wave PAW DFT, with one adsorbate in a periodic slab's cell. A learned potential proposed the poses, r²SCAN+rVV10 relaxed the best, and the other functionals took its lowest structure, which they relaxed again on metals and left as it was elsewhere, so another form may be lower in them. Each value is for the lowest structure found in which the adsorbate stays whole, counted from the clean slab and the free adsorbate, and is negative for binding. A member that reacted in every start, or in effect in its lowest structure, is missing. Reactions weren't searched for and no barrier was calculated, so a member with no remark on a lower product may be only metastable too. Members can also differ in their cell, as each one's coverage shows, and unlike surfaces in their slab's thickness and in how fully they're ended."], "members": [{"member": "CH4", "note": "0.8 per nm²; no bond to the surface; its class is unchecked against measurements", "r²SCAN+rVV10": -0.13, "rev-vdW-DF2": -0.1, "RPBE-D3": -0.08, "HSE06-D3": -0.12, "ωB97M-V": -0.13}, {"member": "NH3", "note": "0.8 per nm²; no bond to the surface; its class is unchecked against measurements", "r²SCAN+rVV10": -0.6, "rev-vdW-DF2": -0.52, "RPBE-D3": -0.47, "HSE06-D3": -0.53, "ωB97M-V": -0.61}, {"member": "H2O", "note": "0.8 per nm²; hydrogen-bonded; its class is unchecked against measurements", "r²SCAN+rVV10": -0.6, "rev-vdW-DF2": -0.52, "RPBE-D3": -0.44, "HSE06-D3": -0.52, "ωB97M-V": -0.62}, {"member": "HF", "note": "0.8 per nm²; hydrogen-bonded; its class is unchecked against measurements", "r²SCAN+rVV10": -0.42, "rev-vdW-DF2": -0.34, "RPBE-D3": -0.25, "HSE06-D3": -0.32, "ωB97M-V": -0.41}], "agreement": {"margin": 0.05, "all methods": {"on_each_member's_sign": {"agree": 4, "disagree": 0}, "on_each_pair's_order": {"agree": 5, "disagree": 0, "too_close_to_tell": 1}}, "rev-vdW-DF2 against r²SCAN+rVV10": {"on_each_member's_sign": {"agree": 4, "disagree": 0}, "on_each_pair's_order": {"agree": 5, "disagree": 0, "too_close_to_tell": 1}, "mean_difference": 0.0675, "mean_absolute_difference_as_percent_of_the_mean_size": 15.4, "mean_absolute_difference_in_changes_between_members_as_percent_of_their_mean_size": 9.4}, "RPBE-D3 against r²SCAN+rVV10": {"on_each_member's_sign": {"agree": 4, "disagree": 0}, "on_each_pair's_order": {"agree": 5, "disagree": 0, "too_close_to_tell": 1}, "mean_difference": 0.128, "mean_absolute_difference_as_percent_of_the_mean_size": 29.1, "mean_absolute_difference_in_changes_between_members_as_percent_of_their_mean_size": 24.5}, "HSE06-D3 against r²SCAN+rVV10": {"on_each_member's_sign": {"agree": 4, "disagree": 0}, "on_each_pair's_order": {"agree": 5, "disagree": 0, "too_close_to_tell": 1}, "mean_difference": 0.065, "mean_absolute_difference_as_percent_of_the_mean_size": 14.9, "mean_absolute_difference_in_changes_between_members_as_percent_of_their_mean_size": 17.6}, "ωB97M-V against r²SCAN+rVV10": {"on_each_member's_sign": {"agree": 4, "disagree": 0}, "on_each_pair's_order": {"agree": 5, "disagree": 0, "too_close_to_tell": 1}, "mean_difference": -0.005, "mean_absolute_difference_as_percent_of_the_mean_size": 2.3, "mean_absolute_difference_in_changes_between_members_as_percent_of_their_mean_size": 6.3}}}]}